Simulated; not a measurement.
{"series": "Thermal ALD on tetragonal WSi₂(112) from WBr5", "what_changes": "the co-reactant", "about": "These values are gathered from the members' own records, and the series may have further members that aren't given here. A pair of members is compared in the methods that have both. The methods disagree on it if two put it in opposite orders, each by more than any stated margin, and it's otherwise too close to tell if one is within that margin. Signs are counted likewise. A percentage is null where the mean size is within the margin. Agreement between methods doesn't show that they're right.", "quantities": [{"quantity": "the lowest temperature at which the film grows, limited or not, in K", "methods_and_checks": ["Our own mean-field simulations of thermal ALD on one face of the film, every 25 °C from 50 to 650 °C, with rate constants from plane-wave DFT: rev-vdW-DF2's structures and vibrations, and each functional's single points. Doses are 10 Pa of the precursor for 2 s and 100 Pa of each co-reactant for 10 s. optB88-vdW is close kin to rev-vdW-DF2, and RPBE has no dispersion, which can give a molecule a false barrier to landing. The model has only the film's own surface and buries free carbon only where a quantity says so, so it can miss the decomposition that ends a real window. It assumes that by-products never return, so that an uphill cycle can run, that a dose of Si or B limits itself, and that just one layer of a compound film can react in a cycle, and mixes freely. It also assumes that H and a co-reactant's own species don't crowd the precursor's, though in DFT's layers they do. Many windows rest on that, so a note gives rev-vdW-DF2's value with shared crowding where it differs. Each cycle has its own list of steps, whose choice can change a carbon-bearing precursor's growth hundreds of times, and decide whether there is any. A full layer can jam, since a step's products need their whole size in it, which can give a false lack of growth. Growth can be very sensitive to those sizes: making one residue 7% smaller cut one cycle's a hundredfold, and giving fragments that differ only in H their own sizes, in place of one, moved some onsets by over 200 K, in several functionals alike. Growth counts as the film's where it's near its composition, the precursor doesn't go on depositing with its residues, and no one foreign solid stays favoured, with over one atom a nm² of its foreign elements on the face, through all the doses (in unlimited growth, the precursor's) of the last cycle, or of most of the last ones where they swing. One usually is after some dose, so a real film may be impure. Growth doesn't count as self-limited where a longer dose of the precursor, or of a co-reactant with Al or Zn, was found to raise the deposit steeply, to several layers. All four functionals put every checked deposition from a halide, a carbonyl or RuO4 too far uphill, by about half of its enthalpy's mean size, so a lack of growth, or etching, may be false even where they agree. This model missed our pass mark against published processes (70% of each outcome right, and temperatures within 50 K, better than guessing their median and 75% in order). So did an earlier version, whose cases guided its changes. It ran at its own doses, on flat faces, and is fitted to no case, but wasn't built blind to any. Growth counted, self-limited or not, at any temperature that the paper tried, unless one foreign solid stayed favoured. The figures are rev-vdW-DF2's. Its new cases are too few for a pass. Of 6 processes that grew the metal, it grew it in 3, but all of those are just old cases with one more dose. In 6 that grew an oxide or a nitride, it grew no metal, but nothing else either. For 7 precursors, its temperatures of decomposition were a mean 219 K from the published ones (42% of the absolute temperature; +162 K with its sign), or 120 K (23%; +40 K) if their carbon can become graphite, against 85 K for guessing their median. Many of the published ones are only upper bounds, and one is disputed. On the old cases, which are no test of the changes, it grew the metal in 19 of the 24 that did (RPBE in 4, and rev-vdW-DF2 in 2 if every adsorbate crowds every other), and wrongly in 3 of the 11 that didn't. It was off by 78 K (16%; +58 K) in 18 lowest reported temperatures of growth, against 47 K for guessing, and by 267 K (50%; +255 K) in 8 of decomposition, or 126 K (24%; +37 K) with graphite, against 86 K. Temperatures outside 50 to 650 °C count as those ends, and without graphite 9 of the 15 precursors didn't decompose below 650 °C. Most of the processes that grew the metal burn the ligands of Ru, Rh or Ir, and none confirms the model's growth from a chloride, or of a silicide or an aluminide. The model also missed our pass mark on published processes for Co, Cu, Ni, Pt, W and four nitrides, with no silicide or aluminide among them. They were listed beforehand, but the model was then changed after runs on closely related cycles, and a few weren't calculated. In rev-vdW-DF2 it grew the metal in 13 of 15 that did (7 if every adsorbate crowds every other, and 4 in RPBE), though two of those were only a Cu precursor's own decomposition. The count stayed at 13 until more of nitrogen's steps were added, which made it 14, but that came after these results had been seen, so the gain is no test. It grew the metal in just 2 of 12 more that had been set aside as poorer tests. It grew a conducting nitride in 2 of 10 that did, and only from 450 °C. Of 28 that gave an oxide, another nitride or nothing, it wrongly grew the conductor in 11 (4 with that crowding), and nothing in 14. With O₂ or O₃ as the only co-reactant, all 12 processes of Co, Cu, Ni and W really gave oxides, but it gave the metal in 7. It was off by a mean 122 K (23% of the absolute temperature; +89 K with its sign) in 11 lowest reported temperatures of growth, most of all on the nitrides, against 79 K for guessing their median. In 11 temperatures of decomposition, many only bounds and none on Cu or Ni, it was off by 264 K (51%; +264 K), or 135 K (26%; +84 K) with graphite, against 66 K. Those figures count as 650 °C the 2 that didn't grow below that, and the 7 that didn't decompose (1 with graphite)."], "members": [{"member": "Si2H6", "note": "None up to 923 K in RPBE. With shared crowding, 923 K. Any metal from the precursor by itself grows at this compound face's rates, though it would soon cover the face, so such growth may be false. WBr4 (which is assumed to be as volatile as WCl4) leaves as fast as its vapour pressure in the model allows at 150 °C in rev-vdW-DF2; 200 to 225 °C in optB88-vdW. That rate is an upper bound, and the pressure can be several powers of ten off, so any etching, onset or end of growth there is unsure. At 200 to 225 °C in rev-vdW-DF2 the face grows under a layer of WBr3*, whose volatility is assumed and whose size is rough, so that growth may be false. In rev-vdW-DF2 at 275 to 400 °C a dose converts or removes nearly all of the main solid in the one layer within reach, so with a deeper reach it might go on. Near or below the simulated amounts of Br* and Si*, DFT's layers rebuild the face or react, so their saturation is unsure, and a real face may go on reacting.", "rev-vdW-DF2": 473.0, "r²SCAN+rVV10": 598.0, "optB88-vdW": 523.0}, {"member": "Si3H8", "note": "None up to 923 K in RPBE. With shared crowding, 923 K. Any metal from the precursor by itself grows at this compound face's rates, though it would soon cover the face, so such growth may be false. WBr4 (which is assumed to be as volatile as WCl4) leaves as fast as its vapour pressure in the model allows at 150 °C in rev-vdW-DF2; 200 to 225 °C in optB88-vdW. That rate is an upper bound, and the pressure can be several powers of ten off, so any etching, onset or end of growth there is unsure. At 225 °C in rev-vdW-DF2 the face grows under a layer of WBr3*, whose volatility is assumed and whose size is rough, so that growth may be false. Whether the film grows up to 400 °C in rev-vdW-DF2 is reversed if a metal atom can join or leave the film with one halogen, as at a kink. In rev-vdW-DF2 at 275 to 400 °C a dose converts or removes nearly all of the main solid in the one layer within reach, so with a deeper reach it might go on. Near or below the simulated amounts of Br* and Si*, DFT's layers rebuild the face or react, so their saturation is unsure, and a real face may go on reacting.", "rev-vdW-DF2": 498.0, "r²SCAN+rVV10": 623.0, "optB88-vdW": 523.0}, {"member": "SiCl4 and then H2", "note": "None up to 923 K in rev-vdW-DF2, r²SCAN+rVV10, optB88-vdW and RPBE. Any metal from the precursor by itself grows at this compound face's rates, though it would soon cover the face, so such growth may be false. WBr4 (which is assumed to be as volatile as WCl4) leaves as fast as its vapour pressure in the model allows at 150 °C in rev-vdW-DF2; 200 °C in optB88-vdW. That rate is an upper bound, and the pressure can be several powers of ten off, so any etching, onset or end of growth there is unsure. Near or below the simulated amounts of Br*, DFT's layers rebuild the face or react, so their saturation is unsure, and a real face may go on reacting."}, {"member": "SiH2Cl2", "note": "None up to 923 K in rev-vdW-DF2, r²SCAN+rVV10, optB88-vdW and RPBE. Any metal from the precursor by itself grows at this compound face's rates, though it would soon cover the face, so such growth may be false. WBr4 (which is assumed to be as volatile as WCl4) leaves as fast as its vapour pressure in the model allows at 150 °C in rev-vdW-DF2; 200 °C in optB88-vdW. That rate is an upper bound, and the pressure can be several powers of ten off, so any etching, onset or end of growth there is unsure. In rev-vdW-DF2 at 400 °C a dose converts or removes nearly all of the main solid in the one layer within reach, so with a deeper reach it might go on. Near or below the simulated amounts of Br* and Cl*, DFT's layers rebuild the face or react, so their saturation is unsure, and a real face may go on reacting."}, {"member": "SiH2I2", "note": "None up to 923 K in r²SCAN+rVV10, optB88-vdW and RPBE. Any metal from the precursor by itself grows at this compound face's rates, though it would soon cover the face, so such growth may be false. WBr4 (which is assumed to be as volatile as WCl4) leaves as fast as its vapour pressure in the model allows at 150 °C in rev-vdW-DF2; 200 °C in optB88-vdW. That rate is an upper bound, and the pressure can be several powers of ten off, so any etching, onset or end of growth there is unsure. At 400 °C in optB88-vdW the cycles don't settle, but swing, and their mean is given. Such swings need the model's uniform layer, and may not be real. In rev-vdW-DF2 at 400 °C a dose converts or removes nearly all of the main solid in the one layer within reach, so with a deeper reach it might go on. Near or below the simulated amounts of Br* and I*, DFT's layers rebuild the face or react, so their saturation is unsure, and a real face may go on reacting.", "rev-vdW-DF2": 923.0}, {"member": "SiH3CH3", "note": "None up to 923 K in RPBE. With shared crowding, 923 K. At 350 °C rev-vdW-DF2 favours solid SiC after SiH3CH3, by 0.68 eV an atom. The model keeps such atoms on top, for another dose to remove, so a real film may be less pure, or that solid. Any metal from the precursor by itself grows at this compound face's rates, though it would soon cover the face, so such growth may be false. WBr4 (which is assumed to be as volatile as WCl4) leaves as fast as its vapour pressure in the model allows at 150 °C in rev-vdW-DF2; 200 °C in optB88-vdW. That rate is an upper bound, and the pressure can be several powers of ten off, so any etching, onset or end of growth there is unsure. Whether the film grows up to 400 °C in rev-vdW-DF2 is reversed if a metal atom can join or leave the film with one halogen, as at a kink. In rev-vdW-DF2 at 300 to 400 °C a dose converts or removes nearly all of the main solid in the one layer within reach, so with a deeper reach it might go on. Near or below the simulated amounts of Br*, CHC* and Si*, DFT's layers rebuild the face or react, so their saturation is unsure, and a real face may go on reacting.", "rev-vdW-DF2": 573.0, "r²SCAN+rVV10": 648.0, "optB88-vdW": 598.0}, {"member": "SiH3Cl", "note": "None up to 923 K in r²SCAN+rVV10, optB88-vdW and RPBE. With shared crowding, 923 K. Any metal from the precursor by itself grows at this compound face's rates, though it would soon cover the face, so such growth may be false. WBr4 (which is assumed to be as volatile as WCl4) leaves as fast as its vapour pressure in the model allows at 150 °C in rev-vdW-DF2; 200 °C in optB88-vdW. That rate is an upper bound, and the pressure can be several powers of ten off, so any etching, onset or end of growth there is unsure. Whether the film grows up to 400 °C in rev-vdW-DF2 is reversed if a metal atom can join or leave the film with one halogen, as at a kink. In rev-vdW-DF2 at 350 to 400 °C a dose converts or removes nearly all of the main solid in the one layer within reach, so with a deeper reach it might go on. Near or below the simulated amounts of Br*, Cl* and Si*, DFT's layers rebuild the face or react, so their saturation is unsure, and a real face may go on reacting.", "rev-vdW-DF2": 648.0}, {"member": "SiH3N(CH3)2", "note": "None up to 923 K in RPBE. With shared crowding, 923 K. The cycles already deposit from 498 K in rev-vdW-DF2 (solid Si3N4), and only the favouring of that solid keeps this from counting. How much of it would form wasn't calculated. Any metal from the precursor by itself grows at this compound face's rates, though it would soon cover the face, so such growth may be false. WBr4 (which is assumed to be as volatile as WCl4) leaves as fast as its vapour pressure in the model allows at 150 °C in rev-vdW-DF2; 200 to 225 °C in optB88-vdW. That rate is an upper bound, and the pressure can be several powers of ten off, so any etching, onset or end of growth there is unsure. In rev-vdW-DF2 at 275 to 400 °C a dose converts or removes nearly all of the main solid in the one layer within reach, so with a deeper reach it might go on. Near or below the simulated amounts of Si*, DFT's layers rebuild the face or react, so their saturation is unsure, and a real face may go on reacting.", "rev-vdW-DF2": 523.0, "r²SCAN+rVV10": 573.0, "optB88-vdW": 523.0}, {"member": "SiH4", "note": "None up to 923 K in RPBE. With shared crowding, 923 K. Any metal from the precursor by itself grows at this compound face's rates, though it would soon cover the face, so such growth may be false. WBr4 (which is assumed to be as volatile as WCl4) leaves as fast as its vapour pressure in the model allows at 150 °C in rev-vdW-DF2; 200 °C in optB88-vdW. That rate is an upper bound, and the pressure can be several powers of ten off, so any etching, onset or end of growth there is unsure. Whether the film grows up to 400 °C in rev-vdW-DF2 is reversed if a metal atom can join or leave the film with one halogen, as at a kink. In rev-vdW-DF2 at 275 to 400 °C a dose converts or removes nearly all of the main solid in the one layer within reach, so with a deeper reach it might go on. Near or below the simulated amounts of Br* and Si*, DFT's layers rebuild the face or react, so their saturation is unsure, and a real face may go on reacting.", "rev-vdW-DF2": 548.0, "r²SCAN+rVV10": 623.0, "optB88-vdW": 573.0}, {"member": "SiH4 and then H2", "note": "None up to 923 K in RPBE. With shared crowding, 923 K. Any metal from the precursor by itself grows at this compound face's rates, though it would soon cover the face, so such growth may be false. WBr4 (which is assumed to be as volatile as WCl4) leaves as fast as its vapour pressure in the model allows at 150 °C in rev-vdW-DF2; 200 °C in optB88-vdW. That rate is an upper bound, and the pressure can be several powers of ten off, so any etching, onset or end of growth there is unsure. Whether the film grows up to 400 °C in rev-vdW-DF2 is reversed if a metal atom can join or leave the film with one halogen, as at a kink. In rev-vdW-DF2 at 275 to 400 °C a dose converts or removes nearly all of the main solid in the one layer within reach, so with a deeper reach it might go on. Near or below the simulated amounts of Br* and Si*, DFT's layers rebuild the face or react, so their saturation is unsure, and a real face may go on reacting.", "rev-vdW-DF2": 548.0, "r²SCAN+rVV10": 623.0, "optB88-vdW": 573.0}, {"member": "SiHCl3 and then H2", "note": "None up to 923 K in rev-vdW-DF2, r²SCAN+rVV10, optB88-vdW and RPBE. Any metal from the precursor by itself grows at this compound face's rates, though it would soon cover the face, so such growth may be false. WBr4 (which is assumed to be as volatile as WCl4) leaves as fast as its vapour pressure in the model allows at 150 °C in rev-vdW-DF2; 200 °C in optB88-vdW. That rate is an upper bound, and the pressure can be several powers of ten off, so any etching, onset or end of growth there is unsure. Near or below the simulated amounts of Br*, DFT's layers rebuild the face or react, so their saturation is unsure, and a real face may go on reacting."}], "agreement": {"margin": 25.0, "all methods": {"on_each_member's_sign": {"agree": 6, "disagree": 0}, "on_each_pair's_order": {"agree": 2, "disagree": 0, "too_close_to_tell": 13}}, "r²SCAN+rVV10 against rev-vdW-DF2": {"on_each_member's_sign": {"agree": 6, "disagree": 0}, "on_each_pair's_order": {"agree": 2, "disagree": 0, "too_close_to_tell": 13}, "mean_difference": 87.5, "mean_absolute_difference_as_percent_of_the_mean_size": 16.6, "mean_absolute_difference_in_changes_between_members_as_percent_of_their_mean_size": 77.8}, "optB88-vdW against rev-vdW-DF2": {"on_each_member's_sign": {"agree": 6, "disagree": 0}, "on_each_pair's_order": {"agree": 7, "disagree": 0, "too_close_to_tell": 8}, "mean_difference": 25.0, "mean_absolute_difference_as_percent_of_the_mean_size": 4.7, "mean_absolute_difference_in_changes_between_members_as_percent_of_their_mean_size": 37.0}}}, {"quantity": "the width of the film's window of self-limited growth up to 400 °C, in K (25 for each temperature in it)", "methods_and_checks": ["Our own mean-field simulations of thermal ALD on one face of the film, every 25 °C from 50 to 650 °C, with rate constants from plane-wave DFT: rev-vdW-DF2's structures and vibrations, and each functional's single points. Doses are 10 Pa of the precursor for 2 s and 100 Pa of each co-reactant for 10 s. optB88-vdW is close kin to rev-vdW-DF2, and RPBE has no dispersion, which can give a molecule a false barrier to landing. The model has only the film's own surface and buries free carbon only where a quantity says so, so it can miss the decomposition that ends a real window. It assumes that by-products never return, so that an uphill cycle can run, that a dose of Si or B limits itself, and that just one layer of a compound film can react in a cycle, and mixes freely. It also assumes that H and a co-reactant's own species don't crowd the precursor's, though in DFT's layers they do. Many windows rest on that, so a note gives rev-vdW-DF2's value with shared crowding where it differs. Each cycle has its own list of steps, whose choice can change a carbon-bearing precursor's growth hundreds of times, and decide whether there is any. A full layer can jam, since a step's products need their whole size in it, which can give a false lack of growth. Growth can be very sensitive to those sizes: making one residue 7% smaller cut one cycle's a hundredfold, and giving fragments that differ only in H their own sizes, in place of one, moved some onsets by over 200 K, in several functionals alike. Growth counts as the film's where it's near its composition, the precursor doesn't go on depositing with its residues, and no one foreign solid stays favoured, with over one atom a nm² of its foreign elements on the face, through all the doses (in unlimited growth, the precursor's) of the last cycle, or of most of the last ones where they swing. One usually is after some dose, so a real film may be impure. Growth doesn't count as self-limited where a longer dose of the precursor, or of a co-reactant with Al or Zn, was found to raise the deposit steeply, to several layers. All four functionals put every checked deposition from a halide, a carbonyl or RuO4 too far uphill, by about half of its enthalpy's mean size, so a lack of growth, or etching, may be false even where they agree. This model missed our pass mark against published processes (70% of each outcome right, and temperatures within 50 K, better than guessing their median and 75% in order). So did an earlier version, whose cases guided its changes. It ran at its own doses, on flat faces, and is fitted to no case, but wasn't built blind to any. Growth counted, self-limited or not, at any temperature that the paper tried, unless one foreign solid stayed favoured. The figures are rev-vdW-DF2's. Its new cases are too few for a pass. Of 6 processes that grew the metal, it grew it in 3, but all of those are just old cases with one more dose. In 6 that grew an oxide or a nitride, it grew no metal, but nothing else either. For 7 precursors, its temperatures of decomposition were a mean 219 K from the published ones (42% of the absolute temperature; +162 K with its sign), or 120 K (23%; +40 K) if their carbon can become graphite, against 85 K for guessing their median. Many of the published ones are only upper bounds, and one is disputed. On the old cases, which are no test of the changes, it grew the metal in 19 of the 24 that did (RPBE in 4, and rev-vdW-DF2 in 2 if every adsorbate crowds every other), and wrongly in 3 of the 11 that didn't. It was off by 78 K (16%; +58 K) in 18 lowest reported temperatures of growth, against 47 K for guessing, and by 267 K (50%; +255 K) in 8 of decomposition, or 126 K (24%; +37 K) with graphite, against 86 K. Temperatures outside 50 to 650 °C count as those ends, and without graphite 9 of the 15 precursors didn't decompose below 650 °C. Most of the processes that grew the metal burn the ligands of Ru, Rh or Ir, and none confirms the model's growth from a chloride, or of a silicide or an aluminide. The model also missed our pass mark on published processes for Co, Cu, Ni, Pt, W and four nitrides, with no silicide or aluminide among them. They were listed beforehand, but the model was then changed after runs on closely related cycles, and a few weren't calculated. In rev-vdW-DF2 it grew the metal in 13 of 15 that did (7 if every adsorbate crowds every other, and 4 in RPBE), though two of those were only a Cu precursor's own decomposition. The count stayed at 13 until more of nitrogen's steps were added, which made it 14, but that came after these results had been seen, so the gain is no test. It grew the metal in just 2 of 12 more that had been set aside as poorer tests. It grew a conducting nitride in 2 of 10 that did, and only from 450 °C. Of 28 that gave an oxide, another nitride or nothing, it wrongly grew the conductor in 11 (4 with that crowding), and nothing in 14. With O₂ or O₃ as the only co-reactant, all 12 processes of Co, Cu, Ni and W really gave oxides, but it gave the metal in 7. It was off by a mean 122 K (23% of the absolute temperature; +89 K with its sign) in 11 lowest reported temperatures of growth, most of all on the nitrides, against 79 K for guessing their median. In 11 temperatures of decomposition, many only bounds and none on Cu or Ni, it was off by 264 K (51%; +264 K), or 135 K (26%; +84 K) with graphite, against 66 K. Those figures count as 650 °C the 2 that didn't grow below that, and the 7 that didn't decompose (1 with graphite)."], "members": [{"member": "Si2H6", "note": "With shared crowding, 0 K. Any metal from the precursor by itself grows at this compound face's rates, though it would soon cover the face, so such growth may be false. WBr4 (which is assumed to be as volatile as WCl4) leaves as fast as its vapour pressure in the model allows at 150 °C in rev-vdW-DF2; 200 to 225 °C in optB88-vdW. That rate is an upper bound, and the pressure can be several powers of ten off, so any etching, onset or end of growth there is unsure. At 200 to 225 °C in rev-vdW-DF2 the face grows under a layer of WBr3*, whose volatility is assumed and whose size is rough, so that growth may be false. In rev-vdW-DF2 at 275 to 400 °C a dose converts or removes nearly all of the main solid in the one layer within reach, so with a deeper reach it might go on. Near or below the simulated amounts of Br* and Si*, DFT's layers rebuild the face or react, so their saturation is unsure, and a real face may go on reacting.", "rev-vdW-DF2": 225.0, "r²SCAN+rVV10": 100.0, "optB88-vdW": 150.0, "RPBE": 0.0}, {"member": "Si3H8", "note": "With shared crowding, 0 K. Any metal from the precursor by itself grows at this compound face's rates, though it would soon cover the face, so such growth may be false. WBr4 (which is assumed to be as volatile as WCl4) leaves as fast as its vapour pressure in the model allows at 150 °C in rev-vdW-DF2; 200 to 225 °C in optB88-vdW. That rate is an upper bound, and the pressure can be several powers of ten off, so any etching, onset or end of growth there is unsure. At 225 °C in rev-vdW-DF2 the face grows under a layer of WBr3*, whose volatility is assumed and whose size is rough, so that growth may be false. Whether the film grows up to 400 °C in rev-vdW-DF2 is reversed if a metal atom can join or leave the film with one halogen, as at a kink. In rev-vdW-DF2 at 275 to 400 °C a dose converts or removes nearly all of the main solid in the one layer within reach, so with a deeper reach it might go on. Near or below the simulated amounts of Br* and Si*, DFT's layers rebuild the face or react, so their saturation is unsure, and a real face may go on reacting.", "rev-vdW-DF2": 200.0, "r²SCAN+rVV10": 75.0, "optB88-vdW": 150.0, "RPBE": 0.0}, {"member": "SiCl4 and then H2", "note": "Any metal from the precursor by itself grows at this compound face's rates, though it would soon cover the face, so such growth may be false. WBr4 (which is assumed to be as volatile as WCl4) leaves as fast as its vapour pressure in the model allows at 150 °C in rev-vdW-DF2; 200 °C in optB88-vdW. That rate is an upper bound, and the pressure can be several powers of ten off, so any etching, onset or end of growth there is unsure. Near or below the simulated amounts of Br*, DFT's layers rebuild the face or react, so their saturation is unsure, and a real face may go on reacting.", "rev-vdW-DF2": 0.0, "r²SCAN+rVV10": 0.0, "optB88-vdW": 0.0, "RPBE": 0.0}, {"member": "SiH2Cl2", "note": "Any metal from the precursor by itself grows at this compound face's rates, though it would soon cover the face, so such growth may be false. WBr4 (which is assumed to be as volatile as WCl4) leaves as fast as its vapour pressure in the model allows at 150 °C in rev-vdW-DF2; 200 °C in optB88-vdW. That rate is an upper bound, and the pressure can be several powers of ten off, so any etching, onset or end of growth there is unsure. In rev-vdW-DF2 at 400 °C a dose converts or removes nearly all of the main solid in the one layer within reach, so with a deeper reach it might go on. Near or below the simulated amounts of Br* and Cl*, DFT's layers rebuild the face or react, so their saturation is unsure, and a real face may go on reacting.", "rev-vdW-DF2": 0.0, "r²SCAN+rVV10": 0.0, "optB88-vdW": 0.0, "RPBE": 0.0}, {"member": "SiH2I2", "note": "Any metal from the precursor by itself grows at this compound face's rates, though it would soon cover the face, so such growth may be false. WBr4 (which is assumed to be as volatile as WCl4) leaves as fast as its vapour pressure in the model allows at 150 °C in rev-vdW-DF2; 200 °C in optB88-vdW. That rate is an upper bound, and the pressure can be several powers of ten off, so any etching, onset or end of growth there is unsure. At 400 °C in optB88-vdW the cycles don't settle, but swing, and their mean is given. Such swings need the model's uniform layer, and may not be real. In rev-vdW-DF2 at 400 °C a dose converts or removes nearly all of the main solid in the one layer within reach, so with a deeper reach it might go on. Near or below the simulated amounts of Br* and I*, DFT's layers rebuild the face or react, so their saturation is unsure, and a real face may go on reacting.", "rev-vdW-DF2": 0.0, "r²SCAN+rVV10": 0.0, "optB88-vdW": 0.0, "RPBE": 0.0}, {"member": "SiH3CH3", "note": "With shared crowding, 0 K. At 350 °C rev-vdW-DF2 favours solid SiC after SiH3CH3, by 0.68 eV an atom. The model keeps such atoms on top, for another dose to remove, so a real film may be less pure, or that solid. Any metal from the precursor by itself grows at this compound face's rates, though it would soon cover the face, so such growth may be false. WBr4 (which is assumed to be as volatile as WCl4) leaves as fast as its vapour pressure in the model allows at 150 °C in rev-vdW-DF2; 200 °C in optB88-vdW. That rate is an upper bound, and the pressure can be several powers of ten off, so any etching, onset or end of growth there is unsure. Whether the film grows up to 400 °C in rev-vdW-DF2 is reversed if a metal atom can join or leave the film with one halogen, as at a kink. In rev-vdW-DF2 at 300 to 400 °C a dose converts or removes nearly all of the main solid in the one layer within reach, so with a deeper reach it might go on. Near or below the simulated amounts of Br*, CHC* and Si*, DFT's layers rebuild the face or react, so their saturation is unsure, and a real face may go on reacting.", "rev-vdW-DF2": 100.0, "r²SCAN+rVV10": 50.0, "optB88-vdW": 75.0, "RPBE": 0.0}, {"member": "SiH3Cl", "note": "With shared crowding, 0 K. Any metal from the precursor by itself grows at this compound face's rates, though it would soon cover the face, so such growth may be false. WBr4 (which is assumed to be as volatile as WCl4) leaves as fast as its vapour pressure in the model allows at 150 °C in rev-vdW-DF2; 200 °C in optB88-vdW. That rate is an upper bound, and the pressure can be several powers of ten off, so any etching, onset or end of growth there is unsure. Whether the film grows up to 400 °C in rev-vdW-DF2 is reversed if a metal atom can join or leave the film with one halogen, as at a kink. In rev-vdW-DF2 at 350 to 400 °C a dose converts or removes nearly all of the main solid in the one layer within reach, so with a deeper reach it might go on. Near or below the simulated amounts of Br*, Cl* and Si*, DFT's layers rebuild the face or react, so their saturation is unsure, and a real face may go on reacting.", "rev-vdW-DF2": 50.0, "r²SCAN+rVV10": 0.0, "optB88-vdW": 0.0, "RPBE": 0.0}, {"member": "SiH3N(CH3)2", "note": "With shared crowding, 0 K. Any metal from the precursor by itself grows at this compound face's rates, though it would soon cover the face, so such growth may be false. WBr4 (which is assumed to be as volatile as WCl4) leaves as fast as its vapour pressure in the model allows at 150 °C in rev-vdW-DF2; 200 to 225 °C in optB88-vdW. That rate is an upper bound, and the pressure can be several powers of ten off, so any etching, onset or end of growth there is unsure. In rev-vdW-DF2 at 275 to 400 °C a dose converts or removes nearly all of the main solid in the one layer within reach, so with a deeper reach it might go on. Near or below the simulated amounts of Si*, DFT's layers rebuild the face or react, so their saturation is unsure, and a real face may go on reacting.", "rev-vdW-DF2": 175.0, "r²SCAN+rVV10": 125.0, "optB88-vdW": 150.0, "RPBE": 0.0}, {"member": "SiH4", "note": "With shared crowding, 0 K. Any metal from the precursor by itself grows at this compound face's rates, though it would soon cover the face, so such growth may be false. WBr4 (which is assumed to be as volatile as WCl4) leaves as fast as its vapour pressure in the model allows at 150 °C in rev-vdW-DF2; 200 °C in optB88-vdW. That rate is an upper bound, and the pressure can be several powers of ten off, so any etching, onset or end of growth there is unsure. Whether the film grows up to 400 °C in rev-vdW-DF2 is reversed if a metal atom can join or leave the film with one halogen, as at a kink. In rev-vdW-DF2 at 275 to 400 °C a dose converts or removes nearly all of the main solid in the one layer within reach, so with a deeper reach it might go on. Near or below the simulated amounts of Br* and Si*, DFT's layers rebuild the face or react, so their saturation is unsure, and a real face may go on reacting.", "rev-vdW-DF2": 150.0, "r²SCAN+rVV10": 75.0, "optB88-vdW": 100.0, "RPBE": 0.0}, {"member": "SiH4 and then H2", "note": "With shared crowding, 0 K. Any metal from the precursor by itself grows at this compound face's rates, though it would soon cover the face, so such growth may be false. WBr4 (which is assumed to be as volatile as WCl4) leaves as fast as its vapour pressure in the model allows at 150 °C in rev-vdW-DF2; 200 °C in optB88-vdW. That rate is an upper bound, and the pressure can be several powers of ten off, so any etching, onset or end of growth there is unsure. Whether the film grows up to 400 °C in rev-vdW-DF2 is reversed if a metal atom can join or leave the film with one halogen, as at a kink. In rev-vdW-DF2 at 275 to 400 °C a dose converts or removes nearly all of the main solid in the one layer within reach, so with a deeper reach it might go on. Near or below the simulated amounts of Br* and Si*, DFT's layers rebuild the face or react, so their saturation is unsure, and a real face may go on reacting.", "rev-vdW-DF2": 150.0, "r²SCAN+rVV10": 75.0, "optB88-vdW": 100.0, "RPBE": 0.0}, {"member": "SiHCl3 and then H2", "note": "Any metal from the precursor by itself grows at this compound face's rates, though it would soon cover the face, so such growth may be false. WBr4 (which is assumed to be as volatile as WCl4) leaves as fast as its vapour pressure in the model allows at 150 °C in rev-vdW-DF2; 200 °C in optB88-vdW. That rate is an upper bound, and the pressure can be several powers of ten off, so any etching, onset or end of growth there is unsure. Near or below the simulated amounts of Br*, DFT's layers rebuild the face or react, so their saturation is unsure, and a real face may go on reacting.", "rev-vdW-DF2": 0.0, "r²SCAN+rVV10": 0.0, "optB88-vdW": 0.0, "RPBE": 0.0}], "agreement": {"margin": 25.0, "all methods but RPBE": {"on_each_member's_sign": {"agree": 6, "disagree": 0, "too_close_to_tell": 5}, "on_each_pair's_order": {"agree": 32, "disagree": 0, "too_close_to_tell": 23}}, "all methods": {"on_each_member's_sign": {"agree": 0, "disagree": 0, "too_close_to_tell": 11}, "on_each_pair's_order": {"agree": 0, "disagree": 0, "too_close_to_tell": 55}}, "r²SCAN+rVV10 against rev-vdW-DF2": {"on_each_member's_sign": {"agree": 6, "disagree": 0, "too_close_to_tell": 5}, "on_each_pair's_order": {"agree": 32, "disagree": 0, "too_close_to_tell": 23}, "mean_difference": -50.0, "mean_absolute_difference_as_percent_of_the_mean_size": 52.4, "mean_absolute_difference_in_changes_between_members_as_percent_of_their_mean_size": 52.6}, "optB88-vdW against rev-vdW-DF2": {"on_each_member's_sign": {"agree": 6, "disagree": 0, "too_close_to_tell": 5}, "on_each_pair's_order": {"agree": 37, "disagree": 0, "too_close_to_tell": 18}, "mean_difference": -29.5, "mean_absolute_difference_as_percent_of_the_mean_size": 31.0, "mean_absolute_difference_in_changes_between_members_as_percent_of_their_mean_size": 29.8}, "RPBE against rev-vdW-DF2": {"on_each_member's_sign": {"agree": 0, "disagree": 0, "too_close_to_tell": 11}, "on_each_pair's_order": {"agree": 0, "disagree": 0, "too_close_to_tell": 55}, "mean_difference": -95.5, "mean_absolute_difference_as_percent_of_the_mean_size": 100.0, "mean_absolute_difference_in_changes_between_members_as_percent_of_their_mean_size": 100.0}}}]}